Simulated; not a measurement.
{"series": "Adsorption of the compounds MCl5 on amorphous HfO₂ with 6.7 F per nm²", "what_changes": "the central atom M", "about": "These values are gathered from the members' own records, and the series may have further members that aren't given here. A pair of members is compared in the methods that have both. The methods disagree on it if two put it in opposite orders, each by more than any stated margin, and it's otherwise too close to tell if one is within that margin. Signs are counted likewise. A percentage is null where the mean size is within the margin. Agreement between methods doesn't show that they're right.", "quantities": [{"quantity": "adsorption energy, in eV", "methods_and_checks": ["Plane-wave PAW DFT, with one adsorbate in a periodic slab's cell. A learned potential proposed the poses, r²SCAN+rVV10 relaxed the best, and the other functionals took its lowest structure, which they relaxed again on metals and left as it was elsewhere, so another form may be lower in them. Each value is for the lowest structure found in which the adsorbate stays whole, counted from the clean slab and the free adsorbate, and is negative for binding. A member that reacted in every start, or in effect in its lowest structure, is missing. Reactions weren't searched for and no barrier was calculated, so a member with no remark on a lower product may be only metastable too. Members can also differ in their cell, as each one's coverage shows, and unlike surfaces in their slab's thickness and in how fully they're ended."], "members": [{"member": "MoCl5", "note": "0.8 per nm²; Mo bonded to the surface's O at 1.77 Å, with 3 Hf–O and 1 Hf–F bonds of the slab opened, reaching below the outermost atoms; counted from a metastable form of the clean slab; its class is unchecked against measurements", "r²SCAN+rVV10": -2.09, "rev-vdW-DF2": -1.5, "RPBE-D3": -1.25, "HSE06-D3": -2.2, "ωB97M-V": -2.32}, {"member": "TaCl5", "note": "0.8 per nm²; Ta bonded to the surface's F at 2.04 Å, reaching below the outermost atoms; counted from a metastable form of the clean slab; its class is unchecked against measurements", "r²SCAN+rVV10": -2.01, "rev-vdW-DF2": -1.57, "RPBE-D3": -1.4, "HSE06-D3": -2.14, "ωB97M-V": -2.06}, {"member": "WCl5", "note": "0.8 per nm²; W bonded to the surface's O at 1.79 Å, with 3 Hf–O and 1 Hf–F bonds of the slab opened, reaching below the outermost atoms; counted from a metastable form of the clean slab; its class is unchecked against measurements", "r²SCAN+rVV10": -2.17, "rev-vdW-DF2": -1.57, "RPBE-D3": -1.22, "HSE06-D3": -2.29, "ωB97M-V": -2.37}], "agreement": {"margin": 0.05, "all methods": {"on_each_member's_sign": {"agree": 3, "disagree": 0}, "on_each_pair's_order": {"agree": 0, "disagree": 2, "too_close_to_tell": 1}}, "rev-vdW-DF2 against r²SCAN+rVV10": {"on_each_member's_sign": {"agree": 3, "disagree": 0}, "on_each_pair's_order": {"agree": 1, "disagree": 1, "too_close_to_tell": 1}, "mean_difference": 0.543, "mean_absolute_difference_as_percent_of_the_mean_size": 26.0, "mean_absolute_difference_in_changes_between_members_as_percent_of_their_mean_size": 100.0}, "RPBE-D3 against r²SCAN+rVV10": {"on_each_member's_sign": {"agree": 3, "disagree": 0}, "on_each_pair's_order": {"agree": 0, "disagree": 2, "too_close_to_tell": 1}, "mean_difference": 0.8, "mean_absolute_difference_as_percent_of_the_mean_size": 38.3, "mean_absolute_difference_in_changes_between_members_as_percent_of_their_mean_size": 212.5}, "HSE06-D3 against r²SCAN+rVV10": {"on_each_member's_sign": {"agree": 3, "disagree": 0}, "on_each_pair's_order": {"agree": 3, "disagree": 0}, "mean_difference": -0.12, "mean_absolute_difference_as_percent_of_the_mean_size": 5.7, "mean_absolute_difference_in_changes_between_members_as_percent_of_their_mean_size": 12.5}, "ωB97M-V against r²SCAN+rVV10": {"on_each_member's_sign": {"agree": 3, "disagree": 0}, "on_each_pair's_order": {"agree": 2, "disagree": 0, "too_close_to_tell": 1}, "mean_difference": -0.16, "mean_absolute_difference_as_percent_of_the_mean_size": 7.7, "mean_absolute_difference_in_changes_between_members_as_percent_of_their_mean_size": 112.5}}}]}